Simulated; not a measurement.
{"formula": "Ca3Au9Si2", "space_group": "Pnnm", "property": "orbital make-up of the electronic states", "method": {"name": "r²SCAN, with Löwdin's projections of the states", "program": "our DFT code", "known_error": "In our tests on 61 crystals, our DFT code and VASP agreed within 0.05 eV on a centre and 1 point on a share nine times in ten, but another choice of orbitals often changes a share by 10 to 60% of itself, and typically moves a centre by 0.1 eV, or by 0.3 for an early metal's d and 0.7 for a metal's p."}, "notes": ["Our DFT code projects the states on free atoms' orbitals, made orthogonal by Löwdin's method, and our own script averages over energy, so counts and shares are approximate.", "A shell's centre is the mean energy of the middle 80% of its filled states, over all its element's atoms, and its marks are the means around their 10% and 90% points. Its count includes its share of the bonds, so a formally empty shell has one too.", "Energies are from the Fermi level, and states are counted down to −12 eV, or −17 for Si 3p. A shell may have gaps between its marks, so its centre is a mean and needn't be a level. Weight in a distant band can pull a mark far out, and the centre too.", "Densities of states are of both spins, and are converged to about 5%, except beside narrow peaks and in dips. Those at the Fermi level are averaged over about 0.1 eV, so beside a steep edge they take in its tail.", "The empty d shell of Ca is projected on for the shares, and not for the counts.", "The d shell of Ca is wide enough to take in part of the neighbours' states, so its weight at the Fermi level can be too high.", "These states are calculated without spin–orbit coupling, which would split Au 5d."], "caution": "Some of these results are doubtful; see the notes after them.", "structure": {"cell": {"a": 9.3, "b": 13.426, "c": 4.461}, "sites": [["Ca", "2a", 0, 0, 0], ["Ca", "4g", 0.0082, 0.3145, 0], ["Au", "2d", 0, 0.5, 0.5], ["Au", "4g", 0.2196, 0.5044, 0], ["Au", "4g", 0.2582, 0.139, 0], ["Au", "4g", 0.2774, 0.8603, 0], ["Au", "4g", 0.4087, 0.3408, 0], ["Si", "4g", 0.3365, 0.6816, 0]], "relaxed_in": "r²SCAN", "starting_structure": "a guess, made by putting other elements into another crystal's structure, and relaxing or resizing it with learned potentials"}, "values": {"filled_shells": {"Au 5d": {"electrons_per_atom": 9.7, "centre_eV": -4.86, "lower_mark_eV": -6.3, "upper_mark_eV": -3.2}, "Si 3p": {"electrons_per_atom": 3.4, "centre_eV": -3.85, "lower_mark_eV": -7.0, "upper_mark_eV": -0.6}}, "states_at_the_fermi_level_per_eV_per_atom": 0.33, "mean_states_per_eV_per_atom_in_ranges_from_the_fermi_level": {"−1.5 to 0 eV": 0.31, "−0.3 to 0 eV": 0.31, "0 to 0.3 eV": 0.32, "0 to 1.5 eV": 0.35}, "shares_at_the_fermi_level_percent": {"Ca 3d": 21, "Si 3p": 20, "Au 5d": 16, "the rest": 43}, "states_at_the_fermi_level_per_eV_per_atom_of_its_element": {"Ca 3d": 0.33, "Au 5d": 0.081, "Si 3p": 0.47}}, "ground_state": {"method": "r²SCAN", "program": "our DFT code", "energy_above_hull_meV_per_atom": 0, "magnetic_order": "none"}, "notes_on_the_results": {"notes": ["Within 1.5 eV of the Fermi level the density of states, per eV and atom and averaged over about 0.1 eV, is highest (0.46) at the upper end of that range. Within 1.5 eV of the Fermi level it is lowest (0.29) at −0.70 eV.", "The rest of the states lies in shells that aren't named, such as most elements' outer s, or in no orbital, as between the atoms. At the Fermi level it is so large that the named shells are a poor description. Most metals' empty p shells aren't projected on, so their neighbours' counts and shares take in part of that weight."]}, "run_times": {"this_property": ["Our DFT code, r²SCAN single point with density of states, 2 runs (28 atoms, 96 k-points, 525-point k-mesh for the density of states): 1.9 to 2.2 min each on 16 vCPUs (Intel Xeon).", "Of these, the runs added for the analysis of the shells (methods run: r²SCAN) used 36 vCPU-minutes.", "Of these, the runs added for the analysis of the Fermi level (methods run: r²SCAN) used 31 vCPU-minutes.", "A calculation may also rest on runs that weren't added for it."]}}